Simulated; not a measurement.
{"material": "amorphous Si₅₁Y₄₂Sc₇ oxynitride with 27% N", "family": "silicate, aluminate and oxynitride glasses", "design": {"Al": 0, "Mg": 0, "Sr": 0, "La": 0, "Y": 42, "Sc": 7, "Ta": 0, "Ti": 0, "nitrogen": 27}, "nominal_atomic_percent": {"Si": 20.03, "Y": 16.5, "Sc": 2.75, "O": 44.33, "N": 16.4}, "method": "One small cell of this glass, which a learned potential quenched from the melt. r²SCAN in the DFT code relaxed the atoms without spin, in a cell whose volume the potential had set, and HSE06 was run on the result. A gap lies between a cell's highest filled and lowest empty levels at Γ, so tail and defect states count. The formation energy is from the elements' crystals and O₂ and N₂ molecules, with no correction. The quench is many orders of magnitude faster than any real melt's, and the glass has no hydrogen or pores, so a deposited film may be denser or lighter. This composition may crystallise, unmix or lose nitrogen when it is really melted.", "check_against_measurements": "None of these values has been checked against measurements.", "atoms_in_the_cell": {"N": 13, "O": 35, "Sc": 2, "Si": 16, "Y": 13}, "shows_crystalline_order": false, "formation_energy_ev_per_atom": -2.795, "r2scan_gap_ev": 3.553, "hse06_gap_ev": 4.505, "relaxation": {"converged": true, "steps": 8, "energy_change_ev": -0.153, "largest_force_left_ev_per_angstrom": 0.023}, "structure_from_the_learned_potential": {"cubic_cell_side_angstrom": 10.109, "positions_angstrom": {"N": [[3.201, 1.536, 5.982], [6.867, 8.321, 5.38], [0.764, 6.111, 7.601], [8.844, 6.166, 5.545], [6.963, 8.665, 2.622], [1.98, 0.891, 9.111], [3.665, 2.299, 0.87], [3.974, 9.65, 0.597], [9.109, 6.768, 2.83], [8.674, 8.091, 7.404], [6.67, 5.991, 3.746], [3.331, 3.154, 3.638], [9.546, 1.977, 2.269]], "O": [[8.739, 6.412, 9.95], [6.017, 2.569, 5.71], [5.969, 5.485, 9.721], [5.273, 4.108, 1.897], [3.31, 6.857, 9.638], [1.599, 0.26, 1.557], [7.4, 0.399, 7.1], [0.909, 4.555, 5.319], [9.116, 8.714, 0.96], [9.658, 9.555, 3.299], [3.814, 4.484, 8.284], [9.024, 4.239, 7.292], [8.661, 4.176, 3.598], [2.885, 4.976, 1.628], [6.761, 6.133, 7.221], [6.046, 8.299, 9.17], [8.113, 3.891, 0.693], [3.628, 7.957, 6.167], [0.444, 8.311, 9.099], [6.902, 2.2, 3.048], [1.063, 6.834, 1.061], [4.574, 10.039, 7.97], [6.345, 0.57, 10.021], [1.319, 3.318, 8.118], [4.07, 5.505, 5.377], [9.56, 1.998, 9.629], [1.516, 1.024, 3.964], [0.587, 4.038, 0.937], [4.313, 0.562, 3.789], [10.064, 1.078, 7.316], [6.677, 3.284, 8.493], [4.642, 7.654, 3.7], [0.863, 8.667, 6.413], [8.776, 1.776, 4.873], [2.331, 6.87, 3.759]], "Sc": [[5.109, 3.605, 9.593], [7.74, 5.025, 8.715]], "Si": [[8.649, 8.406, 2.536], [3.075, 1.559, 4.292], [5.152, 9.646, 9.448], [0.216, 7.693, 7.563], [9.462, 3.0, 0.838], [0.536, 0.706, 2.705], [10.021, 5.23, 6.428], [2.787, 0.841, 0.467], [7.683, 7.189, 6.383], [8.429, 2.497, 3.477], [8.342, 5.801, 3.997], [0.739, 1.856, 8.547], [6.297, 7.702, 3.896], [3.567, 6.995, 4.841], [3.681, 3.573, 2.005], [9.922, 7.446, 0.248]], "Y": [[7.052, 5.655, 1.439], [5.699, 0.584, 2.075], [1.047, 5.241, 2.94], [2.472, 9.928, 7.206], [8.048, 9.584, 9.011], [3.136, 7.576, 1.499], [7.858, 2.47, 6.868], [9.153, 9.818, 5.728], [1.91, 5.097, 9.494], [2.76, 3.749, 6.388], [5.513, 4.003, 4.213], [4.747, 6.668, 8.07], [5.427, 0.438, 5.95]]}}, "structure_relaxed_by_dft": {"cubic_cell_side_angstrom": 10.109, "positions_angstrom": {"N": [[3.214, 1.573, 5.972], [6.867, 8.326, 5.364], [0.827, 6.115, 7.567], [8.866, 6.188, 5.547], [6.961, 8.661, 2.62], [2.002, 0.891, 9.104], [3.682, 2.292, 0.876], [3.985, 9.652, 0.596], [9.082, 6.732, 2.806], [8.674, 8.077, 7.404], [6.665, 5.976, 3.771], [3.285, 3.172, 3.633], [9.533, 1.94, 2.267]], "O": [[8.756, 6.365, 9.969], [6.065, 2.562, 5.713], [5.966, 5.488, 9.736], [5.253, 4.125, 1.922], [3.29, 6.906, 9.623], [1.593, 0.269, 1.55], [7.418, 0.405, 7.123], [0.888, 4.516, 5.308], [9.099, 8.698, 0.956], [9.668, 9.512, 3.3], [3.812, 4.491, 8.31], [9.028, 4.274, 7.303], [8.666, 4.178, 3.592], [2.882, 4.981, 1.609], [6.738, 6.136, 7.193], [6.024, 8.319, 9.118], [8.083, 3.791, 0.7], [3.655, 8.01, 6.153], [0.425, 8.285, 9.107], [6.882, 2.247, 3.062], [1.062, 6.83, 1.064], [4.569, 10.1, 7.976], [6.339, 0.569, 10.013], [1.333, 3.326, 8.145], [4.038, 5.532, 5.423], [9.585, 1.986, 9.621], [1.511, 1.0, 3.976], [0.578, 4.01, 0.961], [4.31, 0.593, 3.772], [0.018, 1.101, 7.289], [6.68, 3.323, 8.459], [4.638, 7.652, 3.681], [0.865, 8.68, 6.444], [8.767, 1.76, 4.865], [2.31, 6.884, 3.8]], "Sc": [[5.139, 3.626, 9.587], [7.7, 5.049, 8.673]], "Si": [[8.644, 8.375, 2.528], [3.067, 1.573, 4.287], [5.147, 9.662, 9.435], [0.223, 7.68, 7.565], [9.466, 2.965, 0.839], [0.534, 0.68, 2.712], [10.035, 5.233, 6.424], [2.799, 0.84, 0.467], [7.674, 7.199, 6.373], [8.421, 2.493, 3.476], [8.339, 5.792, 4.012], [0.757, 1.856, 8.548], [6.293, 7.689, 3.888], [3.565, 7.02, 4.849], [3.672, 3.573, 2.003], [9.909, 7.427, 0.259]], "Y": [[7.1, 5.555, 1.464], [5.703, 0.629, 2.064], [1.074, 5.238, 2.969], [2.482, 9.953, 7.182], [8.023, 9.546, 8.999], [3.123, 7.631, 1.475], [7.903, 2.474, 6.868], [9.175, 9.8, 5.74], [1.898, 5.098, 9.511], [2.732, 3.751, 6.416], [5.473, 4.007, 4.255], [4.718, 6.644, 8.044], [5.451, 0.443, 5.954]]}}, "run_times": ["a learned potential's quench at 7 K/ps in LAMMPS, 4 melts to a run, 4 runs (400 to 402 atoms): 4,094 to 4,997 s each on 4 vCPUs (AMD EPYC).", "a learned potential's quench of 6 small cells in LAMMPS (79 atoms): 259 s on 4 vCPUs (AMD EPYC).", "r²SCAN relaxation, 6 runs (79 atoms): 24 to 37 s each on 16 vCPUs (AMD EPYC, Intel Xeon).", "r²SCAN single point, 6 runs (79 atoms): 6 to 15 s each on 16 vCPUs (AMD EPYC, Intel Xeon).", "HSE06 single point, 6 runs (79 atoms): 13 to 27 s each on 16 vCPUs (AMD EPYC, Intel Xeon)."]}